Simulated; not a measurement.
{"formula": "Fr2SeI4", "space_group": "I4/mmm", "property": "band gap", "method": {"name": "HSE06, without phonons or spin–orbit coupling, but for the values that name the coupling", "program": "dft", "known_error": "In our tests on 150 semiconductors to which it gave 1 to 4 eV, HSE06 missed the measured gap by 0.3 eV on average, and was up to about 1 eV too narrow in ionic ones."}, "notes": ["HSE06's band edges were sought on its k-mesh, at points where the ground state's bands lie at or near their edges, and where its own levels pointed to a narrower gap. So a place that symmetry doesn't fix is usually taken from those bands, and is only rough.", "The change that spin–orbit coupling makes to the gap is from HSE06 made self-consistent with it.", "In our tests on 16 gaps under 4 eV, HSE06 with the coupling was 0.2 eV narrower than measured on average, and it can be 1 eV narrower in an ionic crystal.", "Coordinates of k are in the reciprocal axes of the conventional cell.", "The remaining notes are on the crystal's structure and ground state.", "Nearly all the compounds of Fr from which the hull is built are copies of like elements' compounds, so a missing competing phase is likelier than usual."], "values": {"band_gap_eV": 2.41, "gap_type": "indirect", "valence_top_at": "zone-boundary point k = (0.5, 0.5, 0.5)", "conduction_bottom_at": "near k = (0.47, 0, 0.11)", "least_direct_gap_eV": 2.48, "least_direct_gap_at": "near k = (0.47, 0, 0.11)", "band_gap_with_spin_orbit_eV": 2.31, "least_direct_gap_with_spin_orbit_eV": 2.39}, "structure": {"cell": {"a": 8.334, "c": 10.472}, "sites": [["Fr", "4d", 0, 0.5, 0.25], ["Se", "2a", 0, 0, 0], ["I", "8h", 0.2403, 0.2403, 0]], "relaxed_in": "r²SCAN+rVV10", "starting_structure": "a guess, made by putting other elements into another crystal's structure, with its cell estimated from like compounds, by learned potentials and a fit to DFT's volumes"}, "ground_state": {"method": "r²SCAN+rVV10", "program": "dft", "energy_above_hull_meV_per_atom": 64, "band_gap_eV": 1.7, "band_gap_with_spin_orbit_eV": 1.66, "magnetic_order": "none"}, "run_times": {"this_property": ["HSE06 single point with band energies (7 atoms, 3×3×3 k-mesh, bands at 5 k-points): 11 s on 32 vCPUs (Intel Xeon).", "HSE06 single point with band energies (7 atoms, 16 k-points, bands at 2 k-points): 8 s on 16 vCPUs (AMD EPYC).", "HSE06+SOC single point with band energies (7 atoms, 16 k-points, bands at 2 k-points): 4.0 min on 32 vCPUs (Intel Xeon).", "Together these used 2.2 vCPU-hours."]}}